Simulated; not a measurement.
{"material": "P-43m Cu₃TaSe₄(110) on R-3c LaAlO₃(10-14)", "family": "junctions of semiconductors and insulators", "design": {"substrate": "LaAlO3", "film": "Cu3TaSe4", "fit": 1}, "method": "One abrupt interface between two stoichiometric slabs in vacuum, at 0 K, with the film strained to the substrate. Indices are on the axes of each space group's standard setting. Each crystal was relaxed beforehand in r²SCAN+rVV10 in VASP. The learned potential PET-MAD ranked its faces and endings, and with D3 chose the arrangement, and but for magnetic metals and some other magnets set the film's thinning and inner displacements and each slab's far face, which DFT holds as they are. r²SCAN+rVV10 in our DFT code (PAW, 480 eV, dipole correction) relaxed up to 6 Å on each side of the interface, and the same atoms of each slab alone, for up to three pairs of endings. The values are those of the pair with the highest work of separation less the cost of its two cuts, which is the potential's less what the bare slabs gain in DFT. That pair's bare film is then compared, by its shape, with a table, made once beforehand, of the substrates that this library's calculations relaxed for the same cut of its face. Here the most like of them lies clearly above the lowest in a cell that tiles this one, of those with no more paired anions. So the film is also started from that lowest slab, strained to fit, and relaxed and run in the same way as the search's. It ends 0.11 J/m² lower, so the work of separation, the film's bare levels and the dipole are that film's. The field that carries the film's band edges to the interface in the joined cell is still fitted with the search's own film. Band edges are those of the unstrained bulk crystals in HSE06, plus any spin–orbit shift, lined up by the atoms' potentials in each slab's middle, and followed to the interface along any field there. The spin–orbit shifts of LaAlO₃ and Cu₃TaSe₄ are from r²SCAN in VASP. For LaAlO₃, VASP's first run ended with a residual of over 0.02 in its density, so the shifts are a second's, which left the kinetic energy's density unmixed.", "check_against_measurements": {"summary": "The valence offsets were compared with published measurements on 103 pairs, whatever face was measured, and the conduction offsets on 40, many of them derived from measured gaps. They were 0.91 and 0.93 eV off (root mean square). Half of the valence offsets were within 0.38 eV, but 19 missed by over 1 eV, and the worst by 3.9 eV. Sorted afterwards, those with a face that is said to be made neutral by a partly filled plane, or with a warning of a field, did no better than predicting no change, and those with a gap of over 6 eV were about 1.2 eV off. The work and the dipole are unchecked. About a fifth of the library was added after this comparison: most of its magnets, ordered alloys and semimetals, every crystal of over 24 atoms, and those with Pr, Nd or a noble gas.", "properties": {"valence offset": {"bar": "missed, with a mean error in a change of 0.92 eV, against a bar of 0.35 and 1.76 for predicting no change", "least_change_taken_as_resolved": "0.95 eV"}, "conduction offset": {"bar": "missed, with a mean error in a change of 0.70 eV, against a bar of 0.35 and 1.42 for predicting no change", "least_change_taken_as_resolved": "0.95 eV"}}}, "warnings": ["Nothing tests how far the two crystals would react in time, or whether this interface could be grown. Other faces, endings or oxygen contents can give very different values."], "caution": "Some of these results are doubtful; see the notes after them.", "substrate": {"formula": "LaAlO3", "space_group": "R-3c", "lattice_lengths_A": [5.35, 5.35, 13.066], "face": "(10-14)", "cells_in_the_ending": 1, "outer_planes_before_relaxing": "O₂, La₂Al₂O₂ at 1.3 Å, O₄ at 2.6 Å (the cut goes through a plane of O₄, and leaves it partly filled, with O₂)", "on_the_relaxed_bare_face": "each element's outermost atom lies at a depth of 0.0 Å for O, 0.9 Å for La and 1.1 Å for Al", "hse06_gap_eV": 5.29, "r2scan_rvv10_gap_without_spin_orbit_coupling_eV": 4.34, "spin_orbit_coupling_included": true, "bare_ionisation_energy_eV": 7.59, "bare_electron_affinity_eV": 2.3}, "film": {"formula": "Cu3TaSe4", "space_group": "P-43m", "lattice_lengths_A": [5.619, 5.619, 5.619], "face": "(110)", "cells_in_the_ending": 1, "outer_planes_before_relaxing": "CuSe, CuTaSe₂ at 2.0 Å (the cut goes through a plane of Cu₂Se₂, and leaves it partly filled, with CuSe)", "on_the_relaxed_bare_face": "each element's outermost atom lies at a depth of 0.0 Å for Se, 1.9 Å for Ta and 2.0 Å for Cu", "note": "The lattice lengths are the unstrained crystal's, and the bare levels the strained film's.", "hse06_gap_eV": 2.39, "r2scan_rvv10_gap_without_spin_orbit_coupling_eV": 1.74, "spin_orbit_coupling_included": true, "bare_ionisation_energy_eV": 7.2, "bare_electron_affinity_eV": 4.8}, "fit": "1 cell of Cu₃TaSe₄(110) on 1 of LaAlO₃(10-14), with [001] along [1-210], in 40.4 Å² and 110 atoms; the film is strained by −4.8% and −4.9% in the plane and +3.9% along its normal", "values": {"valence_offset_eV": 2.06, "conduction_offset_eV": -0.83, "work_of_separation_J_per_m2": 0.77, "shortest_distance_across_A": 1.94, "interface_dipole_eV": 1.67, "alignment": "straddling (type I), with the lower conduction edge in Cu₃TaSe₄ and the higher valence edge in Cu₃TaSe₄"}, "standard_errors": {}, "definitions": {"valence_offset_eV": "The film's valence edge less the substrate's.", "conduction_offset_eV": "The film's conduction edge less the substrate's.", "work_of_separation_J_per_m2": "The energy to part the interface into two relaxed slabs, with the film still strained.", "shortest_distance_across_A": "The shortest distance between an atom of the substrate and one of the film.", "interface_dipole_eV": "How far joining raises the film's levels against the substrate's, from where a common vacuum level puts them."}, "search": ["the learned potential PET-MAD, with D3's dispersion, relaxed 64 placings of 3 pairs of endings, and has a work of separation of 1.00 J/m² for this one, against its own bare slabs", "LaAlO₃ ends, before relaxing and in one cell of its face, in O₂, La₂Al₂O₂ at 1.3 Å, O₄ at 2.6 Å (the cut goes through a plane of O₄, and leaves it partly filled, with O₂)", "Cu₃TaSe₄ ends, before relaxing and in one cell of its face, in CuSe, CuTaSe₂ at 2.0 Å (the cut goes through a plane of Cu₂Se₂, and leaves it partly filled, with CuSe)"], "other_endings": ["with LaAlO₃ ending in O₂, La₂Al₂O₂ at 1.4 Å, O₄ at 2.7 Å (the cut goes through a plane of O₄, and leaves it partly filled, with O₂), the search's own cells rank 0.09 J/m² behind in the same DFT, and that pair was taken no further", "with LaAlO₃ ending in O₂, La₂Al₂O₂ at 1.4 Å, O₄ at 2.7 Å (the cut goes through a plane of O₄, and leaves it partly filled, with O₂), the search's own cells rank 0.11 J/m² behind in the same DFT, and that pair was taken no further"], "bonding": "shortest distance across 1.94 Å (Cu–O, the film's atom first); contacts within 1.17 times their covalent radii and 0.7 Å of both atoms' shortest: Cu–O 2.5 per nm² at 1.94 Å, Se–Al 2.5 per nm² at 2.81 Å, Se–La 4.9 per nm² at 3.15–3.35 Å", "structure": {"cell_A": [[5.35, 0.0, 0.0], [0.0, 7.558, 0.0], [0.0, 0.0, 53.76]], "symbols": "O O La La Al Al O O O O O O La La Al Al O O O O O O La La Al Al O O O O O O La La Al Al O O O O O O La La Al Al O O O O O O La La Al Al O O O O O O La La Al Al O O O O Se Cu Cu Ta Se Se Se Cu Cu Se Cu Ta Se Se Se Cu Cu Se Cu Ta Se Se Se Cu Cu Se Cu Ta Se Se Se Cu Cu Se Cu Ta Se Se Cu Se", "substrate_atoms": 70, "positions_from_the_learned_potential_A": [[1.68, 3.75, 7.0], [3.67, 7.53, 7.0], [2.67, 1.84, 7.95], [2.68, 5.62, 7.95], [5.14, 7.52, 8.09], [0.21, 3.74, 8.09], [0.04, 1.84, 7.97], [5.31, 5.63, 7.97], [3.91, 3.7, 9.1], [1.44, 7.48, 9.11], [4.16, 0.0, 9.6], [1.19, 3.78, 9.6], [5.34, 5.63, 10.7], [0.01, 1.85, 10.7], [2.68, 3.74, 10.68], [2.67, 7.52, 10.68], [2.75, 5.63, 10.68], [2.6, 1.85, 10.68], [1.22, 7.45, 11.9], [4.13, 3.67, 11.9], [1.47, 3.82, 12.17], [3.88, 0.04, 12.16], [2.67, 1.86, 13.36], [2.67, 5.64, 13.36], [5.35, 7.53, 13.36], [5.35, 3.75, 13.36], [0.15, 1.86, 13.36], [5.2, 5.64, 13.36], [3.94, 3.65, 14.62], [1.41, 7.43, 14.62], [4.09, 0.08, 14.77], [1.26, 3.86, 14.77], [5.35, 5.65, 16.03], [5.35, 1.87, 16.03], [2.67, 3.76, 16.03], [2.67, 7.54, 16.03], [2.83, 5.65, 16.03], [2.52, 1.87, 16.03], [1.26, 7.43, 17.29], [4.09, 3.65, 17.29], [1.41, 3.87, 17.44], [3.94, 0.09, 17.44], [2.67, 1.88, 18.7], [2.67, 5.65, 18.7], [5.35, 7.54, 18.7], [5.35, 3.76, 18.7], [0.15, 1.88, 18.7], [5.2, 5.65, 18.7], [3.88, 3.69, 19.88], [1.46, 7.46, 19.9], [4.13, 0.06, 20.17], [1.22, 3.85, 20.16], [5.34, 5.66, 21.34], [0.01, 1.89, 21.35], [2.68, 3.76, 21.37], [2.67, 0.0, 21.38], [2.77, 5.66, 21.4], [2.57, 1.88, 21.36], [1.19, 7.5, 22.48], [4.19, 3.7, 22.43], [1.49, 3.82, 22.94], [3.83, 0.09, 22.99], [2.63, 1.93, 24.2], [2.69, 5.66, 24.1], [0.12, 0.01, 23.91], [5.19, 3.76, 23.95], [0.05, 1.88, 24.0], [5.21, 5.69, 23.93], [3.72, 3.75, 24.99], [1.41, 7.46, 25.21], [1.09, 4.48, 46.76], [5.31, 6.4, 46.2], [2.39, 4.32, 44.72], [5.07, 4.28, 44.72], [3.68, 6.35, 44.55], [3.7, 2.3, 44.73], [1.1, 0.52, 42.56], [4.9, 2.38, 42.63], [5.02, 6.15, 42.56], [1.09, 4.24, 42.69], [2.39, 0.52, 40.53], [5.09, 0.52, 40.53], [3.7, 2.52, 40.53], [3.69, 6.07, 40.53], [1.1, 4.3, 38.44], [4.98, 6.19, 38.47], [4.98, 2.41, 38.47], [1.1, 0.52, 38.5], [2.39, 4.3, 36.4], [5.09, 4.3, 36.4], [3.7, 6.3, 36.4], [3.69, 2.3, 36.4], [1.1, 0.52, 34.31], [4.98, 2.41, 34.34], [4.98, 6.19, 34.34], [1.1, 4.3, 34.37], [2.39, 0.52, 32.27], [5.09, 0.52, 32.27], [3.7, 2.52, 32.27], [3.69, 6.07, 32.27], [1.04, 4.37, 30.22], [4.9, 6.26, 30.14], [4.98, 2.42, 30.24], [1.11, 0.53, 30.25], [2.47, 4.36, 28.34], [5.09, 4.24, 28.16], [3.86, 6.37, 27.93], [3.69, 2.29, 28.24], [0.44, 6.35, 26.48], [1.21, 3.99, 26.3]], "relaxed_positions_A": [[1.68, 3.75, 7.0], [3.67, 7.53, 7.0], [2.67, 1.84, 7.95], [2.68, 5.62, 7.95], [5.14, 7.52, 8.09], [0.21, 3.74, 8.09], [0.04, 1.84, 7.97], [5.31, 5.63, 7.97], [3.91, 3.7, 9.1], [1.44, 7.48, 9.11], [4.16, 0.0, 9.6], [1.19, 3.78, 9.6], [5.34, 5.63, 10.7], [0.01, 1.85, 10.7], [2.68, 3.74, 10.68], [2.67, 7.52, 10.68], [2.75, 5.63, 10.68], [2.6, 1.85, 10.68], [1.22, 7.45, 11.9], [4.13, 3.67, 11.9], [1.47, 3.82, 12.17], [3.88, 0.04, 12.16], [2.67, 1.86, 13.36], [2.67, 5.64, 13.36], [5.35, 7.53, 13.36], [5.35, 3.75, 13.36], [0.15, 1.86, 13.36], [5.2, 5.64, 13.36], [3.94, 3.65, 14.62], [1.41, 7.43, 14.62], [4.09, 0.08, 14.77], [1.26, 3.86, 14.77], [5.35, 5.65, 16.03], [5.35, 1.87, 16.03], [2.67, 3.76, 16.03], [2.67, 7.54, 16.03], [2.83, 5.65, 16.03], [2.52, 1.87, 16.03], [1.26, 7.43, 17.29], [4.09, 3.65, 17.29], [1.41, 3.87, 17.44], [3.94, 0.09, 17.44], [2.67, 1.88, 18.7], [2.67, 5.65, 18.7], [5.35, 7.54, 18.7], [5.35, 3.76, 18.7], [0.15, 1.88, 18.7], [5.2, 5.65, 18.7], [3.87, 3.69, 19.88], [1.46, 7.46, 19.91], [4.13, 0.06, 20.18], [1.22, 3.85, 20.17], [5.34, 5.65, 21.35], [0.01, 1.89, 21.36], [2.68, 3.76, 21.38], [2.66, 0.0, 21.39], [2.76, 5.66, 21.42], [2.57, 1.88, 21.37], [1.18, 7.51, 22.5], [4.19, 3.7, 22.43], [1.48, 3.8, 22.96], [3.82, 0.09, 23.01], [2.61, 1.92, 24.21], [2.67, 5.65, 24.11], [0.11, 0.0, 23.93], [5.18, 3.76, 23.95], [0.05, 1.88, 24.03], [5.22, 5.68, 23.93], [3.7, 3.74, 24.98], [1.4, 7.44, 25.23], [1.15, 4.52, 46.88], [5.37, 6.44, 46.32], [2.45, 4.36, 44.84], [5.13, 4.31, 44.83], [3.74, 6.39, 44.66], [3.76, 2.33, 44.85], [1.16, 0.56, 42.68], [4.97, 2.42, 42.75], [5.09, 6.19, 42.67], [1.15, 4.28, 42.81], [2.46, 0.56, 40.65], [5.15, 0.56, 40.65], [3.76, 2.56, 40.65], [3.75, 6.11, 40.65], [1.16, 4.34, 38.55], [5.04, 6.22, 38.59], [5.04, 2.45, 38.58], [1.16, 0.56, 38.62], [2.46, 4.34, 36.52], [5.15, 4.34, 36.52], [3.76, 6.34, 36.52], [3.75, 2.33, 36.52], [1.16, 0.56, 34.42], [5.04, 2.45, 34.46], [5.04, 6.23, 34.45], [1.16, 4.34, 34.48], [2.46, 0.56, 32.39], [5.15, 0.56, 32.39], [3.76, 2.56, 32.39], [3.75, 6.11, 32.39], [1.14, 4.39, 30.32], [5.01, 6.27, 30.27], [5.06, 2.46, 30.36], [1.17, 0.57, 30.36], [2.49, 4.41, 28.36], [5.12, 4.28, 28.28], [3.91, 6.42, 28.07], [3.72, 2.34, 28.38], [0.41, 6.4, 26.54], [1.2, 4.05, 26.38]], "largest_force_eV_per_A": 0.067}, "notes_on_the_results": {"warnings": ["LaAlO₃'s bare levels, and so the dipole, are those of its partly filled plane, and may be far from a real surface's. So may the line-up, where the crystals hardly bond.", "In the slab of Cu₃TaSe₄, the elements' potentials have shifted from the bulk's by amounts that differ by 0.37 eV, and their mean places its edges.", "Cu₃TaSe₄'s bare levels, and so the dipole, are those of its partly filled plane, and may be far from a real surface's. So may the line-up, where the crystals hardly bond.", "Alone, the slab of Cu₃TaSe₄ has rearranged, moving an atom of Cu by 3.7 Å. Its bare levels are that slab's, and the work is measured against it.", "The joined cell is the search's own, and wasn't started again from the lower bare film, so it may not be the lowest. A lower one would have a higher work, and could have another line-up and dipole.", "The comparison with measurements had each search's own bare slabs and joined cell, so it doesn't test a work that is found this way.", "The comparison with measurements had no search of the whole zone, and took every spin–orbit shift from r²SCAN, so it doesn't test how the edges of LaAlO₃ are found here."]}, "run_times": ["structure search with the learned potential PET-MAD and D3 (110 atoms): 413 s on 16 vCPUs (Intel Xeon).", "r²SCAN+rVV10 potentials and edges of a bulk crystal in our DFT code, 2 runs (8 to 10 atoms): 5 to 9 s each on 16 vCPUs (AMD EPYC, Intel Xeon).", "HSE06 band edges of a bulk crystal in our DFT code, 2 runs (8 to 10 atoms): 6 to 12 s each on 16 vCPUs (AMD EPYC).", "r²SCAN+rVV10 relaxation of a slab in our DFT code, 7 runs (40 to 110 atoms): 43 to 344 s each on 16 vCPUs (AMD EPYC, Intel Xeon).", "r²SCAN+rVV10 single point of a slab in our DFT code, 7 runs (40 to 110 atoms): 37 to 610 s each on 16 vCPUs (AMD EPYC, Intel Xeon).", "r²SCAN+rVV10 relaxation of the film that starts from the table's slab in our DFT code (40 atoms): 75 s on 16 vCPUs (Intel Xeon).", "r²SCAN+rVV10 single point of the film that starts from the table's slab in our DFT code (40 atoms): 84 s on 16 vCPUs (Intel Xeon).", "HSE06 band edges of LaAlO₃, at listed points and over the zone, in our DFT code (10 atoms): 15 s on 16 vCPUs (AMD EPYC).", "HSE06 band edges of Cu₃TaSe₄, at listed points and over the zone, in our DFT code (8 atoms): 18 s on 16 vCPUs (AMD EPYC)."]}